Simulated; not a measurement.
{"formula": "NbBr2F2", "space_group": "Immm", "property": "Bader charges", "method": {"name": "r²SCAN+rVV10, with Bader's analysis of the density", "program": "our DFT code", "known_error": "In our tests on over 100 crystals, our DFT code's and VASP's mean charges of an element differed by 0.01 e in the median, and by about 0.3 e at most, in perchlorates, where our DFT code's match a calculation with all the electrons."}, "notes": ["Sites are numbered by element in the order of the structure's list, and are given only where an element's atoms differ by 0.05 e or more.", "A Bader charge is not an oxidation state: in a salt it's usually smaller, and in an alloy it also counts how the atoms share the space.", "Our own script averages the atoms' charges, and gives any maximum of the density on a bond between two like atoms of a non-metal or metalloid to those atoms.", "The remaining notes are on the crystal's structure and ground state.", "The gap of a halide in r²SCAN+rVV10 is typically 25 to 35% too narrow, by our tests."], "caution": "The crystal's structure or ground state is in some doubt; see the notes after the results.", "structure": {"cell": {"a": 6.989, "b": 7.748, "c": 7.855}, "sites": [["Nb", "4e", 0.2148, 0, 0], ["Br", "4i", 0, 0, 0.2644], ["Br", "4j", 0.5, 0, 0.2254], ["F", "8n", 0.2254, 0.2418, 0]], "relaxed_in": "r²SCAN+rVV10", "starting_structure": "a guess, made by putting other elements into another crystal's structure, and relaxing or resizing it with learned potentials"}, "values": {"mean_charges_e": {"Nb": 2.22, "Br": -0.45, "F": -0.66}, "charges_of_unlike_sites_e": {"Br1": -0.41, "Br2": -0.49}, "mean_basin_volumes_Å3": {"Nb": 11.8, "Br": 31.4, "F": 15.8}}, "ground_state": {"method": "r²SCAN+rVV10", "program": "our DFT code", "energy_above_hull_meV_per_atom": 0, "magnetic_order": "none"}, "notes_on_the_results": {"notes": ["The remaining notes are on the crystal's structure and ground state.", "Learned potentials relaxed some other structures of this formula and put them higher, and DFT didn't calculate them, so one may still be lower."]}, "run_times": {"this_property": ["Our DFT code, r²SCAN+rVV10 single point with Bader charges (10 atoms, 192 k-points): 20 s on 4 vCPUs (Intel Xeon)."]}}